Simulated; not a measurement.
{"series": "Adsorption of SiHMe3 on layered materials", "what_changes": "the material", "about": "These values are gathered from the members' own records, and the series may have further members that aren't given here. A pair of members is compared in the methods that have both. The methods disagree on it if two put it in opposite orders, each by more than any stated margin, and it's otherwise too close to tell if one is within that margin. Signs are counted likewise. A percentage is null where the mean size is within the margin. Agreement between methods doesn't show that they're right.", "quantities": [{"quantity": "adsorption energy, in eV", "methods_and_checks": ["Plane-wave PAW DFT, with one adsorbate in a periodic slab's cell. A learned potential proposed the poses, r²SCAN+rVV10 relaxed the best, and the other functionals took its lowest structure, which they relaxed again on metals and left as it was elsewhere, so another form may be lower in them. Each value is for the lowest structure found in which the adsorbate stays whole, counted from the clean slab and the free adsorbate, and is negative for binding. A member that reacted in every start, or in effect in its lowest structure, is missing. Reactions weren't searched for and no barrier was calculated, so a member with no remark on a lower product may be only metastable too. Members can also differ in their cell, as each one's coverage shows, and unlike surfaces in their slab's thickness and in how fully they're ended."], "members": [{"member": "a free sheet of graphene", "note": "0.8 per nm²; no bond to the surface; its class is unchecked against measurements", "r²SCAN+rVV10": -0.32, "rev-vdW-DF2": -0.33, "RPBE-D3": -0.36}, {"member": "a free monolayer of h-BN", "note": "0.7 per nm²; no bond to the surface; its class is unchecked against measurements", "r²SCAN+rVV10": -0.3, "rev-vdW-DF2": -0.31, "RPBE-D3": -0.34, "HSE06-D3": -0.37, "ωB97M-V": -0.36}, {"member": "a free monolayer of MoS₂", "note": "0.7 per nm²; no bond to the surface; its class is unchecked against measurements", "r²SCAN+rVV10": -0.32, "rev-vdW-DF2": -0.33, "RPBE-D3": -0.41, "HSE06-D3": -0.51, "ωB97M-V": -0.4}, {"member": "a free monolayer of WS₂", "note": "0.7 per nm²; no bond to the surface; its class is unchecked against measurements", "r²SCAN+rVV10": -0.32, "rev-vdW-DF2": -0.33, "RPBE-D3": -0.43, "HSE06-D3": -0.54, "ωB97M-V": -0.41}, {"member": "a free monolayer of WSe₂", "note": "0.7 per nm²; no bond to the surface; its class is unchecked against measurements", "r²SCAN+rVV10": -0.33, "rev-vdW-DF2": -0.32, "RPBE-D3": -0.44, "HSE06-D3": -0.57, "ωB97M-V": -0.42}], "agreement": {"margin": 0.05, "all methods": {"on_each_member's_sign": {"agree": 5, "disagree": 0}, "on_each_pair's_order": {"agree": 0, "disagree": 0, "too_close_to_tell": 10}}, "rev-vdW-DF2 against r²SCAN+rVV10": {"on_each_member's_sign": {"agree": 5, "disagree": 0}, "on_each_pair's_order": {"agree": 0, "disagree": 0, "too_close_to_tell": 10}, "mean_difference": -0.006, "mean_absolute_difference_as_percent_of_the_mean_size": 3.1, "mean_absolute_difference_in_changes_between_members_as_percent_of_their_mean_size": null}, "RPBE-D3 against r²SCAN+rVV10": {"on_each_member's_sign": {"agree": 5, "disagree": 0}, "on_each_pair's_order": {"agree": 0, "disagree": 0, "too_close_to_tell": 10}, "mean_difference": -0.078, "mean_absolute_difference_as_percent_of_the_mean_size": 24.5, "mean_absolute_difference_in_changes_between_members_as_percent_of_their_mean_size": null}, "HSE06-D3 against r²SCAN+rVV10": {"on_each_member's_sign": {"agree": 4, "disagree": 0}, "on_each_pair's_order": {"agree": 0, "disagree": 0, "too_close_to_tell": 6}, "mean_difference": -0.18, "mean_absolute_difference_as_percent_of_the_mean_size": 56.7, "mean_absolute_difference_in_changes_between_members_as_percent_of_their_mean_size": null}, "ωB97M-V against r²SCAN+rVV10": {"on_each_member's_sign": {"agree": 4, "disagree": 0}, "on_each_pair's_order": {"agree": 0, "disagree": 0, "too_close_to_tell": 6}, "mean_difference": -0.08, "mean_absolute_difference_as_percent_of_the_mean_size": 25.2, "mean_absolute_difference_in_changes_between_members_as_percent_of_their_mean_size": null}}}]}